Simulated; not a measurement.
{"step": "CHCHCCH* → C2H2* + CHC*", "face": "Mo(110)", "method": "r²SCAN+rVV10 single points in two plane-wave PAW programs, our DFT code and VASP 6.6.1 (at 600 eV, mostly on its GW or hard potentials, with real-space projectors and from a rough start in RPBE), on a saddle and the minima on its two sides, as rev-vdW-DF2 made them from a learned potential's path. They share the slab of 64 atoms, the k-mesh and the smearing. Both values are without spin, so that they can be compared. rev-vdW-DF2 found no moment at the saddle, though r²SCAN may have a lower, magnetic state. The minima needn't be the lowest states of the reactants and products, and a star marks what is adsorbed. This tests the programs, and says nothing of the functional's own error.", "bonded": {"before": "C to 3 Mo (×4)", "top": "C to 3 Mo (×4)", "after": "C to 3 Mo (×4)"}, "top_above_the_minimum_before_it_eV": {"our DFT code": 0.307, "VASP": 0.308, "difference": "0.001 eV, 0.3% of their mean size"}, "top_above_the_minimum_after_it_eV": {"our DFT code": 0.282, "VASP": 0.282, "difference": "0.000 eV, 0.0% of their mean size"}, "run_times": ["r²SCAN+rVV10 single point on a slab in our DFT code, with a search for lower electronic states, 3 runs (71 atoms): 117 to 254 s each on 16 vCPUs (AMD EPYC)."]}